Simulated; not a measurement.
{"material": "Pnma YCuS₂(001) on P2₁/m PbTi₃O₇(101)", "family": "junctions of semiconductors and insulators", "design": {"substrate": "PbTi3O7", "film": "YCuS2", "fit": 1}, "method": "One abrupt interface between two stoichiometric slabs in vacuum, at 0 K, with the film strained to the substrate. Indices are on the axes of each space group's standard setting. Each crystal was relaxed beforehand in r²SCAN+rVV10 in VASP. The learned potential PET-MAD ranked its faces and endings, and with D3 chose the arrangement, and but for magnetic metals and some other magnets set the film's thinning and inner displacements and each slab's far face, which DFT holds as they are. r²SCAN+rVV10 in our DFT code (PAW, 480 eV, dipole correction) relaxed up to 6 Å on each side of the interface, and the same atoms of each slab alone, for up to three pairs of endings. The values are those of the pair with the highest work of separation less the cost of its two cuts, which is the potential's less what the bare slabs gain in DFT. Band edges are those of the unstrained bulk crystals in HSE06, plus any spin–orbit shift from r²SCAN in VASP, lined up by the atoms' potentials in each slab's middle, and followed to the interface along any field there.", "check_against_measurements": {"summary": "The valence offsets were compared with published measurements on 103 pairs, whatever face was measured, and the conduction offsets on 40, many of them derived from measured gaps. They were 0.91 and 0.93 eV off (root mean square). Half of the valence offsets were within 0.38 eV, but 19 missed by over 1 eV, and the worst by 3.9 eV. Sorted afterwards, those with a face that is said to be made neutral by a partly filled plane, or with a warning of a field, did no better than predicting no change, and those with a gap of over 6 eV were about 1.2 eV off. The work and the dipole are unchecked. About a fifth of the library was added after this comparison: most of its magnets, ordered alloys and semimetals, every crystal of over 24 atoms, and those with Pr, Nd or a noble gas.", "properties": {"valence offset": {"bar": "missed, with a mean error in a change of 0.92 eV, against a bar of 0.35 and 1.76 for predicting no change", "least_change_taken_as_resolved": "0.95 eV"}, "conduction offset": {"bar": "missed, with a mean error in a change of 0.70 eV, against a bar of 0.35 and 1.42 for predicting no change", "least_change_taken_as_resolved": "0.95 eV"}}}, "warnings": ["Nothing tests how far the two crystals would react in time, or whether this interface could be grown. Other faces, endings or oxygen contents can give very different values."], "caution": "Some of these results are doubtful; see the notes after them.", "substrate": {"formula": "PbTi3O7", "space_group": "P2_1/m", "lattice_lengths_A": [6.585, 3.808, 10.722], "face": "(101)", "cells_in_the_ending": 1, "outer_planes_before_relaxing": "O, TiO at 1.0 Å, PbO at 1.2 Å, TiO at 1.6 Å (the cut goes through a plane of TiO₂, and leaves it partly filled, with O)", "on_the_relaxed_bare_face": "each element's outermost atom lies at a depth of 0.0 Å for O, 1.1 Å for Pb and 1.2 Å for Ti", "hse06_gap_eV": 3.29, "r2scan_rvv10_gap_without_spin_orbit_coupling_eV": 2.32, "spin_orbit_coupling_included": true, "bare_ionisation_energy_eV": 6.94, "bare_electron_affinity_eV": 3.66}, "film": {"formula": "YCuS2", "space_group": "Pnma", "lattice_lengths_A": [13.398, 3.93, 6.229], "face": "(001)", "cells_in_the_ending": 1, "outer_planes_before_relaxing": "Cu, S₂ at 0.8 Å, Y₂ at 2.3 Å (the cut goes through a plane of S₄, and leaves it partly filled, with S₂)", "on_the_relaxed_bare_face": "each element's outermost atom lies at a depth of 0.0 Å for Cu, 0.3 Å for S and 1.8 Å for Y", "note": "The lattice lengths are the unstrained crystal's, and the bare levels the strained film's.", "hse06_gap_eV": 2.65, "r2scan_rvv10_gap_without_spin_orbit_coupling_eV": 1.89, "spin_orbit_coupling_included": true, "bare_ionisation_energy_eV": 6.2, "bare_electron_affinity_eV": 3.55}, "fit": "1 cell of YCuS₂(001) on 1 of PbTi₃O₇(101), with [010] along [010], in 50.9 Å² and 136 atoms; the film is strained by −0.3% and −3.1% in the plane and +1.4% along its normal", "values": {"valence_offset_eV": 1.94, "conduction_offset_eV": 1.3, "work_of_separation_J_per_m2": 0.77, "shortest_distance_across_A": 2.06, "interface_dipole_eV": 1.19, "alignment": "staggered (type II), with the lower conduction edge in PbTi₃O₇ and the higher valence edge in YCuS₂"}, "standard_errors": {}, "definitions": {"valence_offset_eV": "The film's valence edge less the substrate's.", "conduction_offset_eV": "The film's conduction edge less the substrate's.", "work_of_separation_J_per_m2": "The energy to part the interface into two relaxed slabs, with the film still strained.", "shortest_distance_across_A": "The shortest distance between an atom of the substrate and one of the film.", "interface_dipole_eV": "How far joining raises the film's levels against the substrate's, from where a common vacuum level puts them."}, "search": ["the learned potential PET-MAD, with D3's dispersion, relaxed 32 placings, and has a work of separation of 0.88 J/m² for this one", "PbTi₃O₇ ends, before relaxing and in one cell of its face, in O, TiO at 1.0 Å, PbO at 1.2 Å, TiO at 1.6 Å (the cut goes through a plane of TiO₂, and leaves it partly filled, with O)", "YCuS₂ ends, before relaxing and in one cell of its face, in Cu, S₂ at 0.8 Å, Y₂ at 2.3 Å (the cut goes through a plane of S₄, and leaves it partly filled, with S₂)"], "other_endings": [], "bonding": "shortest distance across 2.06 Å (Cu–O, the film's atom first); contacts within 1.17 times their covalent radii and 0.7 Å of both atoms' shortest: Cu–O 2.0 per nm² at 2.06 Å, Y–O 2.0 per nm² at 2.28 Å, S–Pb 2.0 per nm² at 2.65 Å", "structure": {"cell_A": [[3.808, 0.0, 0.0], [0.0, 13.357, 0.0], [0.0, 0.0, 56.0]], "symbols": "O Ti O Pb O O Ti O O Ti O O Ti O O Ti O O Pb O Ti O O Ti O Pb O O Ti O O Ti O O Ti O O Ti O O Pb O Ti O O Ti O Pb O O Ti O O Ti O O Ti O O Ti O O Pb O Ti O O Ti O Pb O O Ti O O Ti O O Ti O O Ti O O Pb O Ti O Cu S S Y Y Cu S S S S Cu Y Y Cu S S S S Cu Y Y Cu S S S S Cu Y Y Cu S S S S Cu Y Y Cu S S S S Cu Y Y S S Cu", "substrate_atoms": 88, "positions_from_the_learned_potential_A": [[0.99, 5.74, 7.02], [0.92, 7.01, 8.2], [2.85, 7.44, 8.18], [2.53, 4.25, 8.13], [0.95, 9.07, 8.48], [0.9, 2.79, 8.75], [2.84, 9.31, 8.96], [2.84, 11.17, 9.07], [1.02, 5.86, 9.7], [2.84, 12.78, 9.97], [0.93, 13.22, 9.73], [2.83, 1.43, 10.26], [0.91, 1.84, 10.26], [2.85, 8.76, 10.65], [0.95, 3.61, 11.34], [0.96, 5.44, 11.46], [2.84, 12.18, 11.65], [2.86, 5.71, 11.91], [0.95, 10.55, 12.0], [0.95, 7.41, 12.12], [2.86, 7.76, 12.28], [0.94, 1.31, 12.35], [2.86, 9.36, 13.17], [0.95, 2.87, 13.26], [2.86, 3.24, 13.44], [2.86, 0.02, 13.61], [0.95, 4.94, 13.64], [0.95, 11.84, 13.94], [2.86, 5.15, 14.13], [2.86, 7.06, 14.25], [0.95, 1.94, 14.95], [2.86, 8.84, 15.14], [0.95, 9.2, 15.15], [2.86, 10.79, 15.65], [0.95, 11.15, 15.66], [2.86, 4.7, 15.84], [0.95, 12.93, 16.54], [0.95, 1.48, 16.67], [2.86, 8.15, 16.85], [2.86, 1.69, 17.15], [0.95, 6.61, 17.18], [0.95, 3.39, 17.35], [2.86, 3.76, 17.54], [0.95, 10.63, 17.62], [2.86, 5.36, 18.4], [0.95, 12.23, 18.49], [2.86, 12.6, 18.67], [2.86, 9.38, 18.84], [0.95, 0.94, 18.87], [0.95, 7.85, 19.17], [2.86, 1.15, 19.36], [2.86, 3.06, 19.48], [0.95, 11.29, 20.19], [2.86, 4.85, 20.37], [0.95, 5.2, 20.38], [2.86, 6.79, 20.88], [0.95, 7.15, 20.89], [2.86, 0.7, 21.07], [0.95, 8.93, 21.77], [0.95, 10.84, 21.9], [2.86, 4.15, 22.09], [2.86, 11.05, 22.38], [0.95, 2.61, 22.42], [0.95, 12.75, 22.59], [2.86, 13.12, 22.77], [0.95, 6.63, 22.86], [2.86, 1.34, 23.69], [0.96, 8.24, 23.71], [2.86, 8.6, 23.88], [2.86, 5.46, 24.0], [0.95, 10.3, 24.13], [0.95, 3.83, 24.4], [2.86, 10.53, 24.55], [2.85, 12.38, 24.7], [0.95, 7.31, 25.39], [2.85, 0.96, 25.65], [0.95, 1.26, 25.75], [2.86, 2.83, 26.25], [0.95, 3.31, 26.11], [2.86, 10.05, 26.32], [0.95, 4.93, 26.96], [0.95, 6.78, 27.07], [2.86, 13.3, 27.18], [2.86, 7.03, 27.57], [0.95, 11.89, 27.31], [0.95, 8.61, 27.93], [2.85, 9.03, 27.89], [2.86, 10.23, 29.2], [2.85, 7.29, 48.98], [0.95, 6.11, 48.59], [2.84, 9.47, 48.72], [2.85, 5.21, 46.86], [0.94, 8.72, 47.14], [0.94, 12.93, 45.81], [0.94, 4.06, 45.44], [2.85, 7.39, 45.4], [2.85, 0.69, 45.41], [0.95, 10.75, 45.38], [0.94, 6.21, 44.58], [0.94, 1.91, 43.82], [2.85, 11.67, 43.78], [2.85, 7.38, 43.05], [2.85, 2.83, 42.24], [0.95, 12.93, 42.24], [0.95, 6.26, 42.21], [2.85, 9.51, 42.21], [2.85, 0.71, 41.42], [2.85, 5.0, 40.65], [0.94, 8.58, 40.64], [0.95, 12.88, 39.88], [0.95, 4.08, 39.08], [2.85, 7.33, 39.08], [2.85, 0.65, 39.06], [0.95, 10.76, 39.06], [0.95, 6.2, 38.26], [0.95, 1.9, 37.5], [2.85, 11.68, 37.48], [2.85, 7.38, 36.72], [2.85, 2.83, 35.92], [0.95, 12.93, 35.92], [0.95, 6.26, 35.9], [2.85, 9.51, 35.9], [2.84, 0.71, 35.02], [2.85, 5.0, 34.39], [0.95, 8.61, 34.3], [0.95, 12.85, 33.51], [0.95, 4.1, 32.82], [2.85, 7.36, 32.73], [2.85, 0.58, 32.68], [0.95, 10.7, 32.68], [0.94, 6.26, 32.33], [0.94, 2.04, 31.13], [2.85, 11.48, 31.02], [2.85, 2.95, 29.59], [0.95, 13.0, 29.76], [2.85, 0.83, 29.04]], "relaxed_positions_A": [[0.99, 5.74, 7.02], [0.92, 7.01, 8.2], [2.85, 7.44, 8.18], [2.53, 4.25, 8.13], [0.95, 9.07, 8.48], [0.9, 2.79, 8.75], [2.84, 9.31, 8.96], [2.84, 11.17, 9.07], [1.02, 5.86, 9.7], [2.84, 12.78, 9.97], [0.93, 13.22, 9.73], [2.83, 1.43, 10.26], [0.91, 1.84, 10.26], [2.85, 8.76, 10.65], [0.95, 3.61, 11.34], [0.96, 5.44, 11.46], [2.84, 12.18, 11.65], [2.86, 5.71, 11.91], [0.95, 10.55, 12.0], [0.95, 7.41, 12.12], [2.86, 7.76, 12.28], [0.94, 1.31, 12.35], [2.86, 9.36, 13.17], [0.95, 2.87, 13.26], [2.86, 3.24, 13.44], [2.86, 0.02, 13.61], [0.95, 4.94, 13.64], [0.95, 11.84, 13.94], [2.86, 5.15, 14.13], [2.86, 7.06, 14.25], [0.95, 1.94, 14.95], [2.86, 8.84, 15.14], [0.95, 9.2, 15.15], [2.86, 10.79, 15.65], [0.95, 11.15, 15.66], [2.86, 4.7, 15.84], [0.95, 12.93, 16.54], [0.95, 1.48, 16.67], [2.86, 8.15, 16.85], [2.86, 1.69, 17.15], [0.95, 6.61, 17.18], [0.95, 3.39, 17.35], [2.86, 3.76, 17.54], [0.95, 10.63, 17.62], [2.86, 5.36, 18.4], [0.95, 12.23, 18.49], [2.86, 12.6, 18.67], [2.86, 9.38, 18.84], [0.95, 0.94, 18.87], [0.95, 7.85, 19.17], [2.86, 1.15, 19.36], [2.86, 3.06, 19.48], [0.95, 11.29, 20.19], [2.86, 4.85, 20.37], [0.95, 5.2, 20.38], [2.86, 6.79, 20.88], [0.95, 7.15, 20.89], [2.86, 0.7, 21.07], [0.95, 8.93, 21.77], [0.95, 10.84, 21.9], [2.86, 4.15, 22.09], [2.86, 11.05, 22.38], [0.95, 2.61, 22.42], [0.95, 12.75, 22.59], [2.86, 13.12, 22.77], [0.95, 6.63, 22.85], [2.86, 1.35, 23.66], [0.95, 8.24, 23.72], [2.86, 8.61, 23.87], [2.86, 5.44, 24.04], [0.95, 10.3, 24.11], [0.95, 3.83, 24.39], [2.86, 10.53, 24.57], [2.86, 12.39, 24.68], [0.95, 7.34, 25.4], [2.86, 0.94, 25.65], [0.95, 1.27, 25.74], [2.86, 2.85, 26.2], [0.95, 3.3, 26.11], [2.86, 10.04, 26.32], [0.95, 4.95, 26.89], [0.95, 6.79, 27.08], [2.86, 13.3, 27.18], [2.86, 7.05, 27.56], [0.95, 11.89, 27.36], [0.95, 8.62, 27.97], [2.86, 9.06, 27.93], [2.85, 10.32, 29.16], [2.85, 7.29, 48.96], [0.95, 6.11, 48.57], [2.84, 9.48, 48.7], [2.85, 5.21, 46.84], [0.94, 8.73, 47.12], [0.94, 12.94, 45.79], [0.95, 4.07, 45.43], [2.85, 7.4, 45.38], [2.85, 0.69, 45.39], [0.95, 10.75, 45.37], [0.94, 6.21, 44.56], [0.94, 1.91, 43.8], [2.85, 11.67, 43.76], [2.85, 7.38, 43.03], [2.85, 2.83, 42.22], [0.95, 12.94, 42.22], [0.95, 6.26, 42.2], [2.85, 9.51, 42.19], [2.85, 0.71, 41.4], [2.85, 5.01, 40.64], [0.94, 8.58, 40.62], [0.95, 12.89, 39.86], [0.95, 4.08, 39.06], [2.85, 7.33, 39.06], [2.85, 0.66, 39.04], [0.95, 10.76, 39.04], [0.95, 6.21, 38.24], [0.95, 1.91, 37.48], [2.85, 11.69, 37.47], [2.85, 7.38, 36.7], [2.85, 2.83, 35.91], [0.95, 12.94, 35.9], [0.95, 6.26, 35.88], [2.85, 9.51, 35.88], [2.85, 0.71, 35.02], [2.85, 5.01, 34.37], [0.95, 8.58, 34.31], [0.95, 12.88, 33.51], [0.95, 4.11, 32.79], [2.85, 7.37, 32.68], [2.85, 0.6, 32.66], [0.95, 10.71, 32.69], [0.95, 6.28, 32.32], [0.95, 2.07, 31.11], [2.85, 11.54, 31.08], [2.85, 2.97, 29.53], [0.95, 13.01, 29.76], [2.85, 0.83, 29.04]], "largest_force_eV_per_A": 0.018}, "notes_on_the_results": {"warnings": ["PbTi₃O₇'s bare levels, and so the dipole, are those of its partly filled plane, and may be far from a real surface's. So may the line-up, where the crystals hardly bond.", "YCuS₂'s bare levels, and so the dipole, are those of its partly filled plane, and may be far from a real surface's. So may the line-up, where the crystals hardly bond."]}, "run_times": ["structure search with the learned potential PET-MAD and D3 (136 atoms): 526 s on 16 vCPUs (AMD EPYC).", "r²SCAN+rVV10 potentials and edges of a bulk crystal in our DFT code, 2 runs (16 to 22 atoms): 5 to 18 s each on 16 vCPUs (AMD EPYC).", "HSE06 band edges of a bulk crystal in our DFT code (22 atoms): 10 s on 60 vCPUs (AMD EPYC).", "HSE06 band edges of a bulk crystal in our DFT code (16 atoms): 10 s on 16 vCPUs (AMD EPYC).", "r²SCAN+rVV10 relaxation of a slab in our DFT code, 3 runs (48 to 136 atoms): 65 to 456 s each on 16 vCPUs (AMD EPYC, Intel Xeon).", "r²SCAN+rVV10 single point of a slab in our DFT code, 3 runs (48 to 136 atoms): 26 to 196 s each on 16 vCPUs (AMD EPYC)."]}